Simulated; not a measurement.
{"material": "Pmmn Cu₃Al(021) on P6₃/mmc WS₂(0001)", "family": "metals on semiconductors and insulators", "design": {"substrate": "WS2", "film": "Cu3Al", "fit": 1}, "method": "One abrupt interface between two stoichiometric slabs in vacuum, at 0 K, with the film strained to the substrate. Indices are on the axes of each space group's standard setting. Each crystal was relaxed beforehand in r²SCAN+rVV10 in VASP. The learned potential PET-MAD ranked its faces and endings, and with D3 chose the arrangement, and but for magnetic metals and some other magnets set the film's thinning and inner displacements and each slab's far face, which DFT holds as they are. r²SCAN+rVV10 in our DFT code (PAW, 480 eV, dipole correction) relaxed up to 6 Å on each side of the interface, and the same atoms of each slab alone, for up to three pairs of endings. The values are those of the pair with the highest work of separation less the cost of its two cuts, which is the potential's less what the bare slabs gain in DFT. Band edges are those of the unstrained bulk crystals in HSE06, plus any spin–orbit shift from r²SCAN in VASP, lined up by the atoms' potentials in each slab's middle, and followed to the interface along any field there.", "check_against_measurements": {"summary": "The barriers were compared with published measurements on 249 pairs, whatever face was measured and with a pair's two barriers related by its measured gap, and were 0.45 eV off for electrons and 0.53 for holes (root mean square), with the largest misses on wide gaps. Their differences between two substrates under one metal beat predicting none, though for electrons only narrowly without the gaps of over 5 eV, but those between two metals on one substrate didn't: they were 0.44 eV off against 0.38, though 70% of those measured at 0.2 eV or more had the right sign. The works were compared with those of 62 pairs, mostly from liquid drops on ceramics or glass and then raised by 28% (the median by which the solid metals' calculated surface energies exceed their liquids' measured surface tensions), and were 0.76 J/m² too high on average, most of all on nitrides, SiC and diamond, and their differences were worse than predicting none (1.04 against 0.54 J/m²). The dipole is unchecked. Where two metals' barriers were calculated to differ by 0.65 eV or more, the measured difference was typically a third of that, so a ranking of metals is the calculation's, and may not hold in real contacts. The 25 electron barriers that were calculated at 0.6 eV or less, with 1.5 eV or more for holes, were 0.5 eV too low on average. About a fifth of the library was added after this comparison: most of its magnets, ordered alloys and semimetals, every crystal of over 24 atoms, and those with Pr, Nd or a noble gas. Eleven electron barriers with those metals, seven of them Cr's, were then 0.77 eV off, or 0.43 without Cr on BN, which was 2.2 eV too low. Three more were stopped unfinished.", "properties": {"electron barrier": {"bar": "missed, with an error in a change of substrate of 0.63 eV, against a bar of 0.40 and 1.31 for predicting no change", "least_change_taken_as_resolved": "0.65 eV"}, "hole barrier": {"bar": "missed, with an error in a change of substrate of 0.80 eV, against a bar of 0.40 and 1.71 for predicting no change", "least_change_taken_as_resolved": "0.8 eV"}}, "failed": {"a barrier's change between two metals on one substrate": "an error of 0.44 eV, against a bar of 0.40 and 0.38 for predicting no change", "work of separation": "an error in a change of 1.04 J/m², against a bar of 0.45 and 0.54 for predicting no change"}}, "known_limit": "Against measurements of liquid metals on crystals with a gap, this method's works of separation did worse than predicting no change. They are those of ideal, clean faces, and can be many times the measured ones, above all on diamond, SiC and nitrides.", "warnings": ["Nothing tests how far the two crystals would react in time, or whether this interface could be grown. Other faces, endings or oxygen contents can give very different values."], "substrate": {"formula": "WS2", "space_group": "P6_3/mmc", "lattice_lengths_A": [3.167, 3.167, 12.419], "face": "(0001)", "cells_in_the_ending": 1, "outer_planes_before_relaxing": "S, W at 1.6 Å", "on_the_relaxed_bare_face": "each element's outermost atom lies at a depth of 0.0 Å for S and 1.6 Å for W", "hse06_gap_eV": 1.5, "r2scan_rvv10_gap_without_spin_orbit_coupling_eV": 1.11, "spin_orbit_coupling_included": true, "bare_ionisation_energy_eV": 5.46, "bare_electron_affinity_eV": 3.95}, "film": {"formula": "Cu3Al", "space_group": "Pmmn", "lattice_lengths_A": [4.175, 5.096, 4.498], "face": "(021)", "cells_in_the_ending": 1, "outer_planes_before_relaxing": "Cu₃Al, Cu₃Al at 0.7 Å, Cu₃Al at 2.2 Å, Cu₃Al at 2.9 Å", "on_the_relaxed_bare_face": "each element's outermost atom lies at a depth of 0.0 Å for Al and 0.0 Å for Cu", "note": "The lattice lengths are the unstrained crystal's, and the bare levels the strained film's.", "bare_work_function_eV": 4.77}, "fit": "2 cells of Cu₃Al(021) on 10 of WS₂(0001), with [100] along [5-4-10], in 86.9 Å² and 216 atoms; the film is strained by +3.2% and −2.5% in the plane and +0.0% along its normal", "values": {"electron_barrier_eV": 0.64, "hole_barrier_eV": 0.87, "work_of_separation_J_per_m2": 0.51, "shortest_distance_across_A": 2.48, "interface_dipole_eV": 0.18}, "standard_errors": {}, "definitions": {"electron_barrier_eV": "The substrate's conduction edge less the Fermi level.", "hole_barrier_eV": "The Fermi level less the substrate's valence edge.", "work_of_separation_J_per_m2": "The energy to part the interface into two relaxed slabs, with the film still strained.", "shortest_distance_across_A": "The shortest distance between an atom of the substrate and one of the film.", "interface_dipole_eV": "How far joining raises the film's levels against the substrate's, from where a common vacuum level puts them."}, "search": ["the learned potential PET-MAD, with D3's dispersion, relaxed 32 placings, and has a work of separation of 1.06 J/m² for this one", "WS₂ ends, before relaxing and in one cell of its face, in S, W at 1.6 Å", "Cu₃Al ends, before relaxing and in one cell of its face, in Cu₃Al, Cu₃Al at 0.7 Å, Cu₃Al at 2.2 Å, Cu₃Al at 2.9 Å"], "other_endings": [], "bonding": "shortest distance across 2.48 Å (Cu–S, the film's atom first); contacts within 1.17 times their covalent radii and 0.7 Å of both atoms' shortest: Cu–S 4.6 per nm² at 2.48–2.62 Å, Al–S 2.3 per nm² at 2.62–2.64 Å", "structure": {"cell_A": [[-1.584, 8.229, 0.0], [-9.502, -5.486, 0.0], [0.0, 0.0, 50.4]], "symbols": "S W S S W S S W S S W S S W S S W S S W S S W S S W S S W S S W S S W S S W S S W S S W S S W S S W S S W S S W S S W S S W S S W S S W S S W S S W S S W S S W S S W S S W S S W S S W S S W S S W S S W S S W S S W S S W S S W S S W S S W S Cu Cu Al Cu Cu Al Cu Cu Cu Cu Al Cu Cu Al Cu Cu Cu Cu Al Cu Cu Al Cu Cu Cu Cu Al Cu Cu Al Cu Cu Cu Cu Al Cu Cu Al Cu Cu Cu Cu Al Cu Cu Al Cu Cu Cu Cu Al Cu Cu Al Cu Cu Cu Cu Al Cu Cu Al Cu Cu Cu Cu Al Cu Cu Al Cu Cu Cu Cu Al Cu Cu Al Cu Cu Cu Cu Al Cu Cu Al Cu Cu Cu Cu Al Cu Cu Al Cu Cu", "substrate_atoms": 120, "positions_from_the_learned_potential_A": [[-6.33, -1.83, 7.4], [-7.92, -0.92, 8.97], [-6.33, -1.83, 10.53], [-7.92, -0.91, 13.58], [-6.33, -1.83, 15.14], [-7.92, -0.91, 16.7], [-6.33, -1.83, 19.79], [-7.92, -0.91, 21.35], [-6.33, -1.83, 22.91], [-7.93, -0.92, 25.95], [-6.34, -1.85, 27.5], [-7.91, -0.96, 29.05], [-7.92, 0.91, 7.4], [-9.5, 1.83, 8.97], [-7.92, 0.91, 10.53], [-9.5, 1.83, 13.58], [-7.92, 0.91, 15.14], [-9.5, 1.83, 16.7], [-7.92, 0.91, 19.79], [-9.5, 1.83, 21.35], [-7.92, 0.91, 22.91], [-9.51, 1.81, 25.99], [-7.91, 0.9, 27.54], [-9.47, 1.85, 29.09], [-4.75, 6.4, 7.4], [-4.75, -0.92, 8.97], [-4.75, 6.4, 10.53], [-4.75, -0.91, 13.58], [-3.17, -1.83, 15.14], [-4.75, -0.91, 16.7], [-3.17, -1.83, 19.79], [-4.75, -0.91, 21.35], [-3.17, -1.83, 22.91], [-4.74, -0.92, 25.97], [-4.75, 6.39, 27.54], [-4.78, -0.95, 29.11], [-4.75, 0.91, 7.4], [-6.34, 1.83, 8.97], [-4.75, 0.91, 10.53], [-6.33, 1.83, 13.58], [-4.75, 0.91, 15.14], [-6.33, 1.83, 16.7], [-4.75, 0.91, 19.79], [-6.33, 1.83, 21.35], [-4.75, 0.91, 22.91], [-6.33, 1.81, 25.97], [-4.75, 0.91, 27.55], [-6.33, 1.85, 29.1], [-6.33, 3.66, 7.4], [-7.92, 4.57, 8.97], [-6.33, 3.66, 10.53], [-7.92, 4.57, 13.58], [-6.33, 3.66, 15.14], [-7.92, 4.57, 16.7], [-6.33, 3.66, 19.79], [-7.92, 4.57, 21.35], [-6.33, 3.66, 22.91], [-7.92, 4.55, 25.94], [-6.34, 3.66, 27.52], [-7.91, 4.57, 29.08], [-1.58, 0.91, 7.4], [-3.17, 1.83, 8.97], [-1.58, 0.91, 10.53], [-3.17, 1.83, 13.58], [-1.58, 0.91, 15.14], [-3.17, 1.83, 16.7], [-1.58, 0.91, 19.79], [-3.17, 1.83, 21.35], [-1.58, 0.91, 22.91], [-3.16, 1.82, 25.99], [-1.59, 0.91, 27.57], [-3.18, 1.85, 29.13], [-3.17, 3.66, 7.4], [-4.75, 4.57, 8.97], [-3.17, 3.66, 10.53], [-4.75, 4.57, 13.58], [-3.17, 3.66, 15.14], [-4.75, 4.57, 16.7], [-3.17, 3.66, 19.79], [-4.75, 4.57, 21.35], [-3.17, 3.66, 22.91], [-4.74, 4.58, 25.96], [-3.17, 3.66, 27.54], [-4.76, 4.57, 29.08], [-9.5, 3.66, 7.4], [-9.5, -3.66, 8.97], [-9.5, 3.66, 10.53], [-9.5, -3.66, 13.58], [-7.92, -4.57, 15.14], [-9.5, -3.66, 16.7], [-7.92, -4.57, 19.79], [-9.5, -3.66, 21.35], [-7.92, -4.57, 22.91], [-9.52, -3.68, 25.97], [-7.92, -4.57, 27.53], [-9.5, -3.66, 29.12], [-9.5, -1.83, 7.4], [-1.58, 4.57, 8.97], [-9.5, -1.83, 10.53], [-1.58, 4.57, 13.58], [-9.5, -1.83, 15.14], [-1.58, 4.57, 16.7], [-9.5, -1.83, 19.79], [-1.58, 4.57, 21.35], [-9.5, -1.83, 22.91], [-1.59, 4.58, 25.98], [-9.51, -1.85, 27.52], [-1.57, 4.54, 29.13], [-1.58, 6.4, 7.4], [-3.17, 7.31, 8.97], [-1.58, 6.4, 10.53], [-3.17, 7.31, 13.58], [-1.58, 6.4, 15.14], [-3.17, 7.31, 16.7], [-1.58, 6.4, 19.79], [-3.17, 7.31, 21.35], [-1.58, 6.4, 22.91], [-3.16, 7.31, 26.01], [-1.58, 6.39, 27.57], [-1.6, -0.92, 29.16], [-8.26, 0.15, 42.95], [-1.34, 5.32, 42.94], [-3.91, 4.98, 43.0], [-5.67, 0.51, 42.92], [-4.0, -1.37, 42.36], [-7.35, 2.39, 42.46], [-9.95, 2.05, 42.35], [-3.01, 7.2, 42.37], [-5.19, 4.8, 40.8], [-6.96, 0.33, 40.8], [-9.54, -0.01, 40.84], [-2.62, 5.14, 40.8], [-1.73, 7.36, 40.12], [-2.71, -1.2, 40.13], [-6.09, 2.57, 40.14], [-8.63, 2.22, 40.15], [-1.32, 5.3, 38.65], [-3.9, 4.97, 38.63], [-5.69, 0.51, 38.64], [-8.25, 0.16, 38.65], [-7.38, 2.39, 37.94], [-9.95, 2.04, 37.94], [-3.03, 7.19, 37.93], [-4.01, -1.37, 37.93], [-6.94, 0.34, 36.45], [-9.51, 0.01, 36.45], [-2.59, 5.15, 36.45], [-5.16, 4.8, 36.44], [-2.71, -1.19, 35.74], [-6.06, 2.58, 35.72], [-8.64, 2.24, 35.72], [-1.71, 7.38, 35.74], [-3.92, 4.97, 34.25], [-5.65, 0.51, 34.28], [-8.25, 0.17, 34.28], [-1.33, 5.31, 34.28], [-9.95, 2.07, 33.56], [-2.99, 7.2, 33.56], [-3.96, -1.38, 33.52], [-7.35, 2.42, 33.53], [-9.56, -0.0, 32.12], [-2.63, 5.12, 32.07], [-5.19, 4.78, 31.96], [-6.97, 0.34, 32.12], [-6.09, 2.49, 31.36], [-8.67, 2.19, 31.44], [-1.73, 7.37, 31.45], [-2.66, -1.17, 31.39], [-7.47, -3.97, 42.95], [-0.55, 1.2, 42.94], [-3.11, 0.86, 43.0], [-6.46, 4.63, 42.92], [-4.79, 2.75, 42.36], [-6.56, -1.73, 42.46], [-9.15, -2.07, 42.35], [-2.21, 3.09, 42.37], [-4.39, 0.69, 40.8], [-7.75, 4.45, 40.8], [-8.75, -4.13, 40.84], [-1.83, 1.02, 40.8], [-0.94, 3.25, 40.12], [-3.5, 2.91, 40.13], [-5.3, -1.55, 40.14], [-7.84, -1.9, 40.15], [-0.53, 1.19, 38.65], [-3.11, 0.85, 38.63], [-6.48, 4.62, 38.64], [-7.46, -3.96, 38.65], [-6.59, -1.72, 37.94], [-9.16, -2.07, 37.94], [-2.24, 3.08, 37.93], [-4.8, 2.74, 37.93], [-7.74, 4.45, 36.45], [-8.72, -4.11, 36.45], [-1.8, 1.04, 36.45], [-4.36, 0.69, 36.44], [-3.5, 2.93, 35.72], [-5.27, -1.55, 35.72], [-7.84, -1.89, 35.71], [-0.91, 3.26, 35.72], [-3.1, 0.87, 34.27], [-6.46, 4.63, 34.23], [-7.44, -3.93, 34.23], [-0.5, 1.21, 34.27], [-9.14, -2.05, 33.52], [-2.2, 3.09, 33.5], [-4.8, 2.75, 33.5], [-6.51, -1.73, 33.48], [-8.72, -4.08, 32.01], [-1.77, 1.05, 32.11], [-4.38, 0.68, 32.11], [-7.75, 4.47, 31.89], [-5.22, -1.48, 31.35], [-7.85, -1.81, 31.38], [-0.93, 3.29, 31.34], [-3.49, 2.83, 31.35]], "relaxed_positions_A": [[-6.33, -1.83, 7.4], [-7.92, -0.92, 8.97], [-6.33, -1.83, 10.53], [-7.92, -0.91, 13.58], [-6.33, -1.83, 15.14], [-7.92, -0.91, 16.7], [-6.33, -1.83, 19.79], [-7.92, -0.91, 21.35], [-6.33, -1.83, 22.91], [-7.95, -0.91, 25.93], [-6.35, -1.85, 27.46], [-7.93, -0.96, 29.05], [-7.92, 0.91, 7.4], [-9.5, 1.83, 8.97], [-7.92, 0.91, 10.53], [-9.5, 1.83, 13.58], [-7.92, 0.91, 15.14], [-9.5, 1.83, 16.7], [-7.92, 0.91, 19.79], [-9.5, 1.83, 21.35], [-7.92, 0.91, 22.91], [-9.52, 1.81, 25.97], [-7.91, 0.91, 27.51], [-9.48, 1.85, 29.09], [-4.75, 6.4, 7.4], [-4.75, -0.92, 8.97], [-4.75, 6.4, 10.53], [-4.75, -0.91, 13.58], [-3.17, -1.83, 15.14], [-4.75, -0.91, 16.7], [-3.17, -1.83, 19.79], [-4.75, -0.91, 21.35], [-3.17, -1.83, 22.91], [-4.77, -0.9, 25.93], [-4.78, 6.4, 27.49], [-4.81, -0.95, 29.07], [-4.75, 0.91, 7.4], [-6.34, 1.83, 8.97], [-4.75, 0.91, 10.53], [-6.33, 1.83, 13.58], [-4.75, 0.91, 15.14], [-6.33, 1.83, 16.7], [-4.75, 0.91, 19.79], [-6.33, 1.83, 21.35], [-4.75, 0.91, 22.91], [-6.34, 1.81, 25.94], [-4.77, 0.91, 27.52], [-6.33, 1.86, 29.09], [-6.33, 3.66, 7.4], [-7.92, 4.57, 8.97], [-6.33, 3.66, 10.53], [-7.92, 4.57, 13.58], [-6.33, 3.66, 15.14], [-7.92, 4.57, 16.7], [-6.33, 3.66, 19.79], [-7.92, 4.57, 21.35], [-6.33, 3.66, 22.91], [-7.95, 4.55, 25.89], [-6.35, 3.66, 27.46], [-7.92, 4.57, 29.02], [-1.58, 0.91, 7.4], [-3.17, 1.83, 8.97], [-1.58, 0.91, 10.53], [-3.17, 1.83, 13.58], [-1.58, 0.91, 15.14], [-3.17, 1.83, 16.7], [-1.58, 0.91, 19.79], [-3.17, 1.83, 21.35], [-1.58, 0.91, 22.91], [-3.18, 1.82, 25.96], [-1.61, 0.92, 27.53], [-3.2, 1.86, 29.1], [-3.17, 3.66, 7.4], [-4.75, 4.57, 8.97], [-3.17, 3.66, 10.53], [-4.75, 4.57, 13.58], [-3.17, 3.66, 15.14], [-4.75, 4.57, 16.7], [-3.17, 3.66, 19.79], [-4.75, 4.57, 21.35], [-3.17, 3.66, 22.91], [-4.76, 4.58, 25.91], [-3.18, 3.67, 27.49], [-4.78, 4.58, 29.03], [-9.5, 3.66, 7.4], [-9.5, -3.66, 8.97], [-9.5, 3.66, 10.53], [-9.5, -3.66, 13.58], [-7.92, -4.57, 15.14], [-9.5, -3.66, 16.7], [-7.92, -4.57, 19.79], [-9.5, -3.66, 21.35], [-7.92, -4.57, 22.91], [-9.54, -3.67, 25.93], [-7.94, -4.56, 27.49], [-9.52, -3.66, 29.08], [-9.5, -1.83, 7.4], [-1.58, 4.57, 8.97], [-9.5, -1.83, 10.53], [-1.58, 4.57, 13.58], [-9.5, -1.83, 15.14], [-1.58, 4.57, 16.7], [-9.5, -1.83, 19.79], [-1.58, 4.57, 21.35], [-9.5, -1.83, 22.91], [-1.61, 4.59, 25.94], [-9.54, -1.84, 27.49], [-1.6, 4.55, 29.08], [-1.58, 6.4, 7.4], [-3.17, 7.31, 8.97], [-1.58, 6.4, 10.53], [-3.17, 7.31, 13.58], [-1.58, 6.4, 15.14], [-3.17, 7.31, 16.7], [-1.58, 6.4, 19.79], [-3.17, 7.31, 21.35], [-1.58, 6.4, 22.91], [-3.17, 7.32, 25.96], [-1.61, 6.39, 27.54], [-1.64, -0.92, 29.11], [-8.25, 0.14, 43.17], [-1.32, 5.31, 43.16], [-3.89, 4.97, 43.21], [-5.65, 0.51, 43.13], [-3.98, -1.37, 42.58], [-7.34, 2.38, 42.67], [-9.93, 2.04, 42.56], [-2.99, 7.2, 42.58], [-5.17, 4.8, 41.02], [-6.94, 0.33, 41.02], [-9.53, -0.02, 41.05], [-2.6, 5.14, 41.01], [-1.71, 7.36, 40.34], [-2.69, -1.21, 40.35], [-6.08, 2.56, 40.35], [-8.61, 2.21, 40.36], [-1.31, 5.3, 38.86], [-3.88, 4.96, 38.85], [-5.67, 0.51, 38.85], [-8.24, 0.15, 38.86], [-7.36, 2.39, 38.16], [-9.93, 2.04, 38.15], [-3.01, 7.19, 38.15], [-3.99, -1.37, 38.15], [-6.93, 0.33, 36.67], [-9.49, 0.0, 36.66], [-2.57, 5.15, 36.66], [-5.14, 4.8, 36.65], [-2.69, -1.2, 35.93], [-6.04, 2.57, 35.92], [-8.62, 2.24, 35.93], [-1.69, 7.38, 35.94], [-3.91, 4.95, 34.44], [-5.63, 0.52, 34.46], [-8.21, 0.18, 34.46], [-1.3, 5.31, 34.46], [-9.9, 2.06, 33.78], [-2.99, 7.19, 33.75], [-3.97, -1.38, 33.68], [-7.32, 2.43, 33.69], [-9.55, -0.01, 32.27], [-2.6, 5.12, 32.24], [-5.16, 4.78, 32.1], [-6.93, 0.36, 32.27], [-6.07, 2.51, 31.46], [-8.67, 2.2, 31.57], [-1.7, 7.38, 31.67], [-2.6, -1.18, 31.54], [-7.45, -3.97, 43.17], [-0.53, 1.2, 43.16], [-3.1, 0.86, 43.21], [-6.44, 4.62, 43.13], [-4.77, 2.74, 42.58], [-6.54, -1.73, 42.67], [-9.14, -2.07, 42.56], [-2.2, 3.08, 42.58], [-4.38, 0.68, 41.02], [-7.74, 4.44, 41.02], [-8.73, -4.13, 41.05], [-1.81, 1.02, 41.01], [-0.92, 3.24, 40.34], [-3.48, 2.91, 40.35], [-5.28, -1.55, 40.35], [-7.82, -1.9, 40.36], [-0.51, 1.19, 38.86], [-3.09, 0.85, 38.85], [-6.46, 4.62, 38.85], [-7.44, -3.96, 38.86], [-6.57, -1.72, 38.16], [-9.14, -2.08, 38.15], [-2.22, 3.07, 38.15], [-4.78, 2.74, 38.15], [-7.72, 4.45, 36.67], [-8.7, -4.11, 36.66], [-1.78, 1.04, 36.66], [-4.35, 0.68, 36.65], [-3.48, 2.92, 35.92], [-5.25, -1.55, 35.92], [-7.83, -1.89, 35.91], [-0.9, 3.27, 35.92], [-3.1, 0.86, 34.46], [-6.42, 4.64, 34.42], [-7.4, -3.93, 34.42], [-0.48, 1.21, 34.46], [-9.11, -2.05, 33.73], [-2.2, 3.09, 33.69], [-4.79, 2.75, 33.65], [-6.49, -1.72, 33.66], [-8.7, -4.08, 32.2], [-1.75, 1.03, 32.29], [-4.36, 0.68, 32.22], [-7.72, 4.47, 32.11], [-5.2, -1.5, 31.47], [-7.84, -1.8, 31.53], [-0.91, 3.27, 31.57], [-3.44, 2.83, 31.47]], "largest_force_eV_per_A": 0.028}, "run_times": ["structure search with the learned potential PET-MAD and D3 (216 atoms): 299 s on 16 vCPUs (AMD EPYC).", "r²SCAN+rVV10 potentials and edges of a bulk crystal in our DFT code (6 atoms): 7 s on 16 vCPUs (AMD EPYC).", "HSE06 band edges of a bulk crystal in our DFT code (6 atoms): 10 s on 16 vCPUs (AMD EPYC).", "r²SCAN+rVV10 relaxation of a slab in our DFT code, 3 runs (96 to 216 atoms): 67 to 607 s each on 16 vCPUs (AMD EPYC, Intel Xeon).", "r²SCAN+rVV10 single point of a slab in our DFT code (216 atoms): 730 s on 60 vCPUs (Intel Xeon).", "r²SCAN+rVV10 single point of a slab in our DFT code, 2 runs (96 to 120 atoms): 274 to 375 s each on 16 vCPUs (Intel Xeon)."]}